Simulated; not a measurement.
{"material": "R-3m Bi(0001) on R3m BaTiO₃(11-20)", "family": "metals on semiconductors and insulators", "design": {"substrate": "BaTiO3 R3m", "film": "Bi", "fit": 1}, "method": "One abrupt interface between two stoichiometric slabs in vacuum, at 0 K, with the film strained to the substrate. Indices are on the axes of each space group's standard setting. Each crystal was relaxed beforehand in r²SCAN+rVV10 in VASP. The learned potential PET-MAD ranked its faces and endings, and with D3 chose the arrangement, and but for magnetic metals and some other magnets set the film's thinning and inner displacements and each slab's far face, which DFT holds as they are. r²SCAN+rVV10 in our DFT code (PAW, 480 eV, dipole correction) relaxed up to 6 Å on each side of the interface, and the same atoms of each slab alone, for up to three pairs of endings. The values are those of the pair with the highest work of separation less the cost of its two cuts, which is the potential's less what the bare slabs gain in DFT. Band edges are those of the unstrained bulk crystals in HSE06, plus any spin–orbit shift from r²SCAN in VASP, lined up by the atoms' potentials in each slab's middle, and followed to the interface along any field there.", "check_against_measurements": {"summary": "The barriers were compared with published measurements on 249 pairs, whatever face was measured and with a pair's two barriers related by its measured gap, and were 0.45 eV off for electrons and 0.53 for holes (root mean square), with the largest misses on wide gaps. Their differences between two substrates under one metal beat predicting none, though for electrons only narrowly without the gaps of over 5 eV, but those between two metals on one substrate didn't: they were 0.44 eV off against 0.38, though 70% of those measured at 0.2 eV or more had the right sign. The works were compared with those of 62 pairs, mostly from liquid drops on ceramics or glass and then raised by 28% (the median by which the solid metals' calculated surface energies exceed their liquids' measured surface tensions), and were 0.76 J/m² too high on average, most of all on nitrides, SiC and diamond, and their differences were worse than predicting none (1.04 against 0.54 J/m²). The dipole is unchecked. Where two metals' barriers were calculated to differ by 0.65 eV or more, the measured difference was typically a third of that, so a ranking of metals is the calculation's, and may not hold in real contacts. The 25 electron barriers that were calculated at 0.6 eV or less, with 1.5 eV or more for holes, were 0.5 eV too low on average. About a fifth of the library was added after this comparison: most of its magnets, ordered alloys and semimetals, every crystal of over 24 atoms, and those with Pr, Nd or a noble gas. Eleven electron barriers with those metals, seven of them Cr's, were then 0.77 eV off, or 0.43 without Cr on BN, which was 2.2 eV too low. Three more were stopped unfinished.", "properties": {"electron barrier": {"bar": "missed, with an error in a change of substrate of 0.63 eV, against a bar of 0.40 and 1.31 for predicting no change", "least_change_taken_as_resolved": "0.65 eV"}, "hole barrier": {"bar": "missed, with an error in a change of substrate of 0.80 eV, against a bar of 0.40 and 1.71 for predicting no change", "least_change_taken_as_resolved": "0.8 eV"}}, "failed": {"a barrier's change between two metals on one substrate": "an error of 0.44 eV, against a bar of 0.40 and 0.38 for predicting no change", "work of separation": "an error in a change of 1.04 J/m², against a bar of 0.45 and 0.54 for predicting no change"}}, "known_limit": "Against measurements of liquid metals on crystals with a gap, this method's works of separation did worse than predicting no change. They are those of ideal, clean faces, and can be many times the measured ones, above all on diamond, SiC and nitrides.", "warnings": ["Nothing tests how far the two crystals would react in time, or whether this interface could be grown. Other faces, endings or oxygen contents can give very different values."], "caution": "Some of these results are doubtful; see the notes after them.", "substrate": {"formula": "BaTiO3", "space_group": "R3m", "lattice_lengths_A": [5.654, 5.654, 6.944], "face": "(11-20)", "cells_in_the_ending": 1, "outer_planes_before_relaxing": "O, BaTiO at 1.4 Å, O₂ at 2.8 Å (the cut goes through a plane of O₂, and leaves it partly filled, with O)", "on_the_relaxed_bare_face": "each element's outermost atom lies at a depth of 0.0 Å for O, 1.0 Å for Ba and 1.2 Å for Ti", "hse06_gap_eV": 3.67, "r2scan_rvv10_gap_without_spin_orbit_coupling_eV": 2.6, "spin_orbit_coupling_included": true, "bare_ionisation_energy_eV": 7.01, "bare_electron_affinity_eV": 3.35}, "film": {"formula": "Bi", "space_group": "R-3m", "lattice_lengths_A": [4.524, 4.524, 12.052], "face": "(0001)", "cells_in_the_ending": 1, "outer_planes_before_relaxing": "Bi, Bi at 1.6 Å", "note": "The lattice lengths are the unstrained crystal's, and the bare levels the strained film's.", "bare_work_function_eV": 4.23}, "fit": "5 cells of Bi(0001) on 4 of BaTiO₃(11-20), with [10-10] along [1-10-1], in 90.7 Å² and 170 atoms; the film is strained by +2.1% and +0.2% in the plane and −1.3% along its normal", "values": {"electron_barrier_eV": 0.59, "hole_barrier_eV": 3.08, "work_of_separation_J_per_m2": 0.35, "shortest_distance_across_A": 3.07, "interface_dipole_eV": 0.3}, "standard_errors": {}, "definitions": {"electron_barrier_eV": "The substrate's conduction edge less the Fermi level.", "hole_barrier_eV": "The Fermi level less the substrate's valence edge.", "work_of_separation_J_per_m2": "The energy to part the interface into two relaxed slabs, with the film still strained.", "shortest_distance_across_A": "The shortest distance between an atom of the substrate and one of the film.", "interface_dipole_eV": "How far joining raises the film's levels against the substrate's, from where a common vacuum level puts them."}, "search": ["the learned potential PET-MAD, with D3's dispersion, relaxed 32 placings, and has a work of separation of 0.42 J/m² for this one", "BaTiO₃ ends, before relaxing and in one cell of its face, in O, BaTiO at 1.4 Å, O₂ at 2.8 Å (the cut goes through a plane of O₂, and leaves it partly filled, with O)", "Bi ends, before relaxing and in one cell of its face, in Bi, Bi at 1.6 Å"], "other_endings": [], "bonding": "shortest distance across 3.07 Å (Bi–O, the film's atom first); contacts within 1.17 times their covalent radii and 0.7 Å of both atoms' shortest: Bi–Ba 4.4 per nm² at 3.64–4.09 Å", "structure": {"cell_A": [[-8.003, 0.0, 0.0], [3.971, -11.329, 0.0], [0.0, 0.0, 44.8]], "symbols": "O Ba Ti O O O Ba Ti O O O Ba Ti O O O Ba Ti O O O Ba Ti O O O Ba Ti O O O Ba Ti O O O Ba Ti O O O Ba Ti O O O Ba Ti O O O Ba Ti O O O Ba Ti O O O Ba Ti O O O Ba Ti O O O Ba Ti O O O Ba Ti O O O Ba Ti O O O Ba Ti O O O Ba Ti O O O Ba Ti O O O Ba Ti O O O Ba Ti O O O Ba Ti O O O Ba Ti O O O Ba Ti O O O Ba Ti O O O Ba Ti O O O Ba Ti O O Bi Bi Bi Bi Bi Bi Bi Bi Bi Bi Bi Bi Bi Bi Bi Bi Bi Bi Bi Bi Bi Bi Bi Bi Bi Bi Bi Bi Bi Bi", "substrate_atoms": 140, "positions_from_the_learned_potential_A": [[-2.04, -1.43, 6.7], [-0.02, -0.02, 7.74], [-2.01, -2.63, 7.96], [-0.06, -3.0, 7.88], [-2.05, -1.51, 9.37], [-2.06, -4.42, 9.22], [-0.01, -2.84, 10.73], [-1.96, -5.59, 10.68], [-0.08, -0.05, 10.68], [-2.06, -4.33, 12.1], [-2.05, -1.49, 12.13], [-0.0, -0.0, 13.53], [-1.97, -2.78, 13.53], [-0.08, -2.89, 13.53], [-2.05, -1.49, 14.93], [-2.06, -4.33, 14.96], [-0.01, -2.84, 16.36], [-1.98, -5.61, 16.36], [-0.07, -0.06, 16.36], [-2.06, -4.33, 17.75], [-2.05, -1.49, 17.79], [-0.0, -0.0, 19.18], [-1.97, -2.78, 19.18], [-0.08, -2.89, 19.18], [-2.05, -1.51, 20.57], [-2.05, -4.33, 20.66], [-0.02, -2.86, 21.98], [-1.97, -5.6, 22.03], [-0.07, -0.07, 22.05], [-2.05, -4.44, 23.5], [-2.04, -1.53, 23.37], [-0.02, -0.04, 24.97], [-2.03, -2.68, 24.77], [-0.04, -3.03, 24.85], [-2.02, -1.5, 26.06], [1.94, -7.1, 6.7], [-4.04, -5.69, 7.74], [1.97, -8.3, 7.96], [-4.07, -8.66, 7.88], [1.94, -7.17, 9.37], [1.93, -10.08, 9.22], [-4.03, -8.51, 10.73], [2.03, -11.25, 10.68], [-4.09, -5.72, 10.68], [1.93, -9.99, 12.1], [1.94, -7.16, 12.13], [-4.02, -5.67, 13.53], [2.02, -8.44, 13.53], [-4.09, -8.56, 13.53], [1.94, -7.16, 14.93], [1.93, -9.99, 14.96], [-4.03, -8.5, 16.36], [2.01, -11.27, 16.36], [-4.08, -5.73, 16.36], [1.93, -9.99, 17.75], [1.94, -7.16, 17.79], [-4.02, -5.67, 19.18], [2.02, -8.44, 19.18], [-4.09, -8.56, 19.18], [1.94, -7.17, 20.57], [1.93, -9.99, 20.66], [-4.03, -8.52, 21.99], [2.02, -11.27, 22.04], [-4.09, -5.74, 22.04], [1.92, -10.11, 23.51], [1.93, -7.2, 23.36], [-4.03, -5.72, 24.95], [1.98, -8.34, 24.76], [-4.08, -8.68, 24.82], [1.96, -7.15, 26.04], [-6.04, -1.43, 6.7], [-4.02, -0.02, 7.74], [-6.01, -2.63, 7.96], [-4.06, -3.0, 7.88], [-6.05, -1.51, 9.37], [-6.06, -4.42, 9.22], [-4.01, -2.84, 10.73], [-5.96, -5.59, 10.68], [-4.08, -0.05, 10.68], [-6.06, -4.33, 12.1], [-6.05, -1.49, 12.13], [-4.0, -0.0, 13.53], [-5.97, -2.78, 13.53], [-4.08, -2.89, 13.53], [-6.05, -1.49, 14.93], [-6.06, -4.33, 14.96], [-4.01, -2.84, 16.36], [-5.98, -5.61, 16.36], [-4.07, -0.06, 16.36], [-6.06, -4.33, 17.75], [-6.05, -1.49, 17.79], [-4.0, -0.0, 19.18], [-5.97, -2.78, 19.18], [-4.08, -2.89, 19.18], [-6.05, -1.51, 20.57], [-6.05, -4.33, 20.66], [-4.01, -2.86, 21.98], [-5.97, -5.6, 22.03], [-4.08, -0.08, 22.04], [-6.06, -4.44, 23.51], [-6.05, -1.53, 23.37], [-4.02, -0.06, 24.92], [-6.02, -2.68, 24.76], [-4.05, -3.01, 24.82], [-6.05, -1.49, 26.05], [-2.06, -7.1, 6.7], [-0.03, -5.69, 7.74], [-2.03, -8.3, 7.96], [-0.07, -8.66, 7.88], [-2.06, -7.17, 9.37], [-2.07, -10.08, 9.22], [-0.03, -8.51, 10.73], [-1.97, -11.25, 10.68], [-0.09, -5.72, 10.68], [-2.07, -9.99, 12.1], [-2.06, -7.16, 12.13], [-0.02, -5.67, 13.53], [-1.99, -8.44, 13.53], [-0.09, -8.56, 13.53], [-2.06, -7.16, 14.93], [-2.07, -9.99, 14.96], [-0.03, -8.5, 16.36], [-1.99, -11.27, 16.36], [-0.08, -5.73, 16.36], [-2.07, -9.99, 17.75], [-2.06, -7.16, 17.79], [-0.02, -5.67, 19.18], [-1.99, -8.44, 19.18], [-0.09, -8.56, 19.18], [-2.06, -7.17, 20.57], [-2.07, -9.99, 20.66], [-0.03, -8.52, 21.98], [-1.99, -11.26, 22.04], [-0.09, -5.74, 22.04], [-2.07, -10.11, 23.51], [-2.05, -7.2, 23.37], [-0.03, -5.71, 24.92], [-2.02, -8.34, 24.78], [-0.07, -8.69, 24.86], [-2.07, -7.15, 26.06], [1.37, -9.13, 38.1], [-5.28, -6.87, 36.52], [0.1, -6.86, 34.0], [1.44, -9.13, 32.43], [-1.18, -4.57, 29.94], [0.15, -6.9, 28.41], [1.38, -4.6, 38.1], [-5.26, -2.34, 36.52], [0.11, -2.33, 34.0], [1.45, -4.6, 32.44], [-1.12, -0.08, 29.96], [0.18, -2.32, 28.31], [-2.63, -6.86, 38.1], [-1.27, -4.6, 36.52], [-3.9, -4.59, 34.0], [-2.56, -6.86, 32.43], [-5.24, -2.32, 29.98], [-3.85, -4.55, 28.45], [-6.61, -0.07, 38.1], [-1.28, -9.13, 36.52], [-3.91, -9.12, 34.0], [-6.54, -0.06, 32.44], [-5.19, -6.87, 29.94], [-3.84, -9.12, 28.38], [-2.61, -2.33, 38.1], [-1.26, -0.07, 36.52], [-3.89, -0.06, 34.0], [-2.54, -2.34, 32.43], [-1.24, -9.09, 30.0], [-3.82, -0.04, 28.54]], "relaxed_positions_A": [[-2.04, -1.43, 6.7], [-0.02, -0.02, 7.74], [-2.01, -2.63, 7.96], [-0.06, -3.0, 7.88], [-2.05, -1.51, 9.37], [-2.06, -4.42, 9.22], [-0.01, -2.84, 10.73], [-1.96, -5.59, 10.68], [-0.08, -0.05, 10.68], [-2.06, -4.33, 12.1], [-2.05, -1.49, 12.13], [-0.0, -0.0, 13.53], [-1.97, -2.78, 13.53], [-0.08, -2.89, 13.53], [-2.05, -1.49, 14.93], [-2.06, -4.33, 14.96], [-0.01, -2.84, 16.36], [-1.98, -5.61, 16.36], [-0.07, -0.06, 16.36], [-2.06, -4.33, 17.75], [-2.05, -1.49, 17.79], [-0.0, -0.0, 19.18], [-1.97, -2.78, 19.18], [-0.08, -2.89, 19.18], [-2.05, -1.5, 20.56], [-2.06, -4.32, 20.65], [-0.02, -2.86, 21.99], [-1.97, -5.6, 22.03], [-0.07, -0.07, 22.03], [-2.05, -4.44, 23.5], [-2.04, -1.52, 23.36], [-0.03, -0.04, 24.98], [-2.03, -2.67, 24.76], [-0.05, -3.01, 24.83], [-2.03, -1.48, 26.04], [1.94, -7.1, 6.7], [-4.04, -5.69, 7.74], [1.97, -8.3, 7.96], [-4.07, -8.66, 7.88], [1.94, -7.17, 9.37], [1.93, -10.08, 9.22], [-4.03, -8.51, 10.73], [2.03, -11.25, 10.68], [-4.09, -5.72, 10.68], [1.93, -9.99, 12.1], [1.94, -7.16, 12.13], [-4.02, -5.67, 13.53], [2.02, -8.44, 13.53], [-4.09, -8.56, 13.53], [1.94, -7.16, 14.93], [1.93, -9.99, 14.96], [-4.03, -8.5, 16.36], [2.01, -11.27, 16.36], [-4.08, -5.73, 16.36], [1.93, -9.99, 17.75], [1.94, -7.16, 17.79], [-4.02, -5.67, 19.18], [2.02, -8.44, 19.18], [-4.09, -8.56, 19.18], [1.94, -7.17, 20.56], [1.93, -9.99, 20.65], [-4.03, -8.52, 21.99], [2.02, -11.27, 22.03], [-4.09, -5.74, 22.03], [1.93, -10.1, 23.49], [1.93, -7.19, 23.34], [-4.04, -5.72, 24.95], [1.96, -8.33, 24.75], [-4.07, -8.66, 24.79], [1.96, -7.12, 26.01], [-6.04, -1.43, 6.7], [-4.02, -0.02, 7.74], [-6.01, -2.63, 7.96], [-4.06, -3.0, 7.88], [-6.05, -1.51, 9.37], [-6.06, -4.42, 9.22], [-4.01, -2.84, 10.73], [-5.96, -5.59, 10.68], [-4.08, -0.05, 10.68], [-6.06, -4.33, 12.1], [-6.05, -1.49, 12.13], [-4.0, -0.0, 13.53], [-5.97, -2.78, 13.53], [-4.08, -2.89, 13.53], [-6.05, -1.49, 14.93], [-6.06, -4.33, 14.96], [-4.01, -2.84, 16.36], [-5.98, -5.61, 16.36], [-4.07, -0.06, 16.36], [-6.06, -4.33, 17.75], [-6.05, -1.49, 17.79], [-4.0, -0.0, 19.18], [-5.97, -2.78, 19.18], [-4.08, -2.89, 19.18], [-6.05, -1.5, 20.56], [-6.06, -4.32, 20.65], [-4.02, -2.86, 21.99], [-5.97, -5.6, 22.03], [-4.08, -0.07, 22.03], [-6.06, -4.44, 23.5], [-6.05, -1.53, 23.34], [-4.02, -0.05, 24.92], [-6.02, -2.66, 24.75], [-4.05, -3.0, 24.8], [-6.04, -1.45, 26.02], [-2.06, -7.1, 6.7], [-0.03, -5.69, 7.74], [-2.03, -8.3, 7.96], [-0.07, -8.66, 7.88], [-2.06, -7.17, 9.37], [-2.07, -10.08, 9.22], [-0.03, -8.51, 10.73], [-1.97, -11.25, 10.68], [-0.09, -5.72, 10.68], [-2.07, -9.99, 12.1], [-2.06, -7.16, 12.13], [-0.02, -5.67, 13.53], [-1.99, -8.44, 13.53], [-0.09, -8.56, 13.53], [-2.06, -7.16, 14.93], [-2.07, -9.99, 14.96], [-0.03, -8.5, 16.36], [-1.99, -11.27, 16.36], [-0.08, -5.73, 16.36], [-2.07, -9.99, 17.75], [-2.06, -7.16, 17.79], [-0.02, -5.67, 19.18], [-1.99, -8.44, 19.18], [-0.09, -8.56, 19.18], [-2.06, -7.17, 20.56], [-2.07, -9.99, 20.65], [-0.03, -8.53, 21.99], [-1.99, -11.27, 22.03], [-0.09, -5.73, 22.03], [-2.07, -10.11, 23.5], [-2.05, -7.19, 23.36], [-0.04, -5.7, 24.93], [-2.03, -8.33, 24.77], [-0.07, -8.67, 24.83], [-2.07, -7.14, 26.04], [1.41, -9.12, 38.13], [-5.24, -6.86, 36.55], [0.13, -6.85, 34.03], [1.47, -9.12, 32.44], [-1.17, -4.59, 30.06], [0.14, -6.9, 28.47], [1.42, -4.59, 38.13], [-5.23, -2.33, 36.55], [0.15, -2.32, 34.03], [1.48, -4.59, 32.45], [-1.11, -0.06, 30.02], [0.17, -2.36, 28.38], [-2.59, -6.85, 38.13], [-1.23, -4.59, 36.55], [-3.86, -4.58, 34.03], [-2.53, -6.84, 32.44], [-5.22, -2.32, 30.05], [-3.84, -4.55, 28.49], [-6.57, -0.06, 38.13], [-1.24, -9.12, 36.55], [-3.87, -9.11, 34.03], [-6.51, -0.05, 32.45], [-5.18, -6.87, 30.01], [-3.83, -9.12, 28.39], [-2.58, -2.32, 38.13], [-1.22, -0.06, 36.55], [-3.85, -0.05, 34.03], [-2.51, -2.32, 32.44], [-1.24, -9.12, 30.09], [-3.82, -0.05, 28.55]], "largest_force_eV_per_A": 0.048}, "notes_on_the_results": {"warnings": ["BaTiO₃'s bare levels, and so the dipole, are those of its partly filled plane, and may be far from a real surface's. So may the line-up, where the crystals hardly bond.", "Bi has few states at its Fermi level, which its faces, strain or doping can therefore move, and it's calculated without spin–orbit coupling."]}, "run_times": ["structure search with the learned potential PET-MAD and D3 (170 atoms): 495 s on 16 vCPUs (AMD EPYC).", "r²SCAN+rVV10 potentials and edges of a bulk crystal in our DFT code (5 atoms): 8 s on 16 vCPUs (Intel Xeon).", "HSE06 band edges of a bulk crystal in our DFT code (5 atoms): 6 s on 16 vCPUs (AMD EPYC).", "r²SCAN+rVV10 relaxation of a slab in our DFT code, 3 runs (30 to 170 atoms): 47 to 1,036 s each on 16 vCPUs (AMD EPYC, Intel Xeon).", "r²SCAN+rVV10 single point of a slab in our DFT code, 2 runs (140 to 170 atoms): 570 to 600 s each on 60 vCPUs (Intel Xeon).", "r²SCAN+rVV10 single point of a slab in our DFT code (30 atoms): 73 s on 16 vCPUs (Intel Xeon)."]}